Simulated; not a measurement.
{"series": "The slip by 1/6[1 1 -2] on (1 1 1) in L1₀ TiAl, by biaxial strain", "what_changes": "the biaxial strain", "about": "These values are gathered from the members' own records, and the series may have further members that aren't given here. A pair of members is compared in the methods that have both. The methods disagree on it if two put it in opposite orders, each by more than any stated margin, and it's otherwise too close to tell if one is within that margin. Signs are counted likewise. A percentage is null where the mean size is within the margin. Agreement between methods doesn't show that they're right.", "quantities": [{"quantity": "the highest energy on the straight path, in mJ/m²", "methods_and_checks": [{"for": ["−2% of biaxial strain", "+2% of biaxial strain"], "about": "r²SCAN relaxed a member in the DFT code, with plane waves and PAW, and any other functional is a single point on that structure, scaled to its own volume but for HSE06 and TASK. The strain lies in the fault's plane, and the crystal is free along the normal. The energy of slip hasn't been checked against measurements. The effect of strain or of carriers hasn't been checked against measurements."}, {"for": ["none"], "about": "r²SCAN relaxed a member in the DFT code, with plane waves and PAW, and any other functional is a single point on that structure, scaled to its own volume but for HSE06 and TASK. The energy of slip hasn't been checked against measurements."}], "members": [{"member": "−2% of biaxial strain", "note": "For 9 of the structures r²SCAN's search found a state with moments on most atoms of an element, of up to 0.3 μB, and up to 0.3 meV an atom lower. The host isn't a magnet, so that was taken as the functional's error, and the state without spin is given.", "r2SCAN": 333.0, "PBEsol": 311.0, "RPBE": 294.0, "LDA": 316.0}, {"member": "none", "note": "For 11 of the structures r²SCAN's search found a state with moments on most atoms of an element, of up to 0.6 μB, and up to 1.4 meV an atom lower. The host isn't a magnet, so that was taken as the functional's error, and the state without spin is given.", "r2SCAN": 361.0, "PBEsol": 338.0, "RPBE": 317.0, "LDA": 346.0}, {"member": "+2% of biaxial strain", "note": "For 12 of the structures r²SCAN's search found a state with moments on most atoms of an element, of up to 0.7 μB, and up to 3.6 meV an atom lower. The host isn't a magnet, so that was taken as the functional's error, and the state without spin is given.", "r2SCAN": 382.0, "PBEsol": 358.0, "RPBE": 334.0, "LDA": 368.0}], "agreement": {"margin": 5.0, "all methods": {"on_each_member's_sign": {"agree": 3, "disagree": 0}, "on_each_pair's_order": {"agree": 3, "disagree": 0}}, "PBEsol against r2SCAN": {"on_each_member's_sign": {"agree": 3, "disagree": 0}, "on_each_pair's_order": {"agree": 3, "disagree": 0}, "mean_difference": -23.0, "mean_absolute_difference_as_percent_of_the_mean_size": 6.4, "mean_absolute_difference_in_changes_between_members_as_percent_of_their_mean_size": 4.1}, "RPBE against r2SCAN": {"on_each_member's_sign": {"agree": 3, "disagree": 0}, "on_each_pair's_order": {"agree": 3, "disagree": 0}, "mean_difference": -43.7, "mean_absolute_difference_as_percent_of_the_mean_size": 12.2, "mean_absolute_difference_in_changes_between_members_as_percent_of_their_mean_size": 18.4}, "LDA against r2SCAN": {"on_each_member's_sign": {"agree": 3, "disagree": 0}, "on_each_pair's_order": {"agree": 3, "disagree": 0}, "mean_difference": -15.3, "mean_absolute_difference_as_percent_of_the_mean_size": 4.3, "mean_absolute_difference_in_changes_between_members_as_percent_of_their_mean_size": 6.1}}}]}